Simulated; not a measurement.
{"subject": "Segregation of Si to the Σ5 (310)[001] symmetric tilt boundary of Ta (bcc)", "series": ["Guests at the Σ5 (310)[001] symmetric tilt boundary of Ta (bcc), in which the guest changes", "Si at the grain boundaries of Ta (bcc), in which the boundary changes", "Si at the Σ5 (310)[001] symmetric tilt boundary of bcc metals, in which the host changes"], "method": "Plane-wave PAW r²SCAN, at a cutoff of 330 eV, with no spin–orbit coupling, zero-point energy or entropy. The periodic cell has 152 sites and one guest for every 1.04 nm² of the boundary, 9.9 Å from its images. Its size is fixed, and its second boundary, whose atoms are held, is 13.5 Å away. The learned potential PET-MAD proposed forms at the boundary from 68 starts. r²SCAN relaxed 8 of those forms, mostly the likeliest to be lowest. The perfect crystal, in a cell of 128 sites, was searched likewise. The starts had the guest both on sites and in holes, and an atom that it replaces goes to the perfect crystal. A guest beside a vacancy wasn't tried, and a large one may lie lower there. Relaxations ran to 0.015 eV/Å, looser than the program's default, on 4 k-points with a Gaussian smearing of 0.25 eV. Each energy is a single point on 21 k-points, at a smearing of 0.15 eV, with a search for lower electronic states, extrapolated to no smearing. In those the program solves a few k-points and interpolates to the rest, which isn't its default, and the search's trials take a coarser mesh. The other cells' meshes are about as dense. The other methods are such single points on r²SCAN's lowest structures, scaled to their own volume of Ta: PBEsol (300 eV, lengths × 0.9924) and RPBE (300 eV, lengths × 1.0104). Neighbours are an element's atoms up to 1.25 times as far as its nearest. A segregation energy is a form's energy less that of the guest's lowest form in the perfect crystal, so a negative one means that the boundary binds it. Whether the guest would dissolve or precipitate isn't tested.", "known_errors": "In our tests on 14 cases in metals, twice the area moved the lowest segregation energy by 0.04 eV on average (6% of the mean size, and at most 0.20 eV), and the change in the work of separation by 0.05 eV on average (5% of the mean size, and at most 0.39 eV). Harder searches on other potentials found a form over 0.05 eV lower, in the bulk or at the boundary, in none of 40 random cases, and on the faces in 1 of 40.", "lab_check": "This sort missed its lab check, of segregation energies in metals. Differences between guests' enthalpies in one metal were off by 0.43 eV, or 139% of their measured size. The median of three of our higher-energy boundaries stood for a polycrystal. Ours is the lowest site's energy at 0 K, while a measurement is made hot, and averages over many sites.", "clean_boundary": {"method": "r²SCAN", "crystal": "bcc", "sigma": 5, "disorientation_deg": 36.87, "energy_J_m2": 1.425, "excess_volume_A": 0.3, "work_of_separation_J_m2": 4.27, "roomiest_hole_radius_A": 2.14, "roomiest_hole_radius_in_the_bulk_A": 1.85, "repeat_in_coincidence_cells": 3, "found_by": "A search of 6,943 trials on interatomic potentials, ranked by the learned PET-MAD, varied the grains' slide, the boundary's number of atoms and its repeat, at the crystal's composition. r²SCAN relaxed the lowest candidates, and this is the lowest of those that ended soundly, or the simplest that ties with it. Another form lies within 3% of its energy."}, "in_the_perfect_crystal": [{"form": "in place of Ta", "r²SCAN": {"site_without_the_guest": {"neighbours": "14 Ta at a mean 3.05 Å", "Voronoi_volume_A3": 18.0}, "guest_to_neighbours_A": {"Ta": [2.84, 2.84, 2.84, 2.84, 2.84, 2.84, 2.84, 2.85, 3.3, 3.3, 3.3, 3.3, 3.3, 3.3]}, "guest_Voronoi_volume_A3": 17.7, "largest_move_of_the_host_A": 0.02, "guest_Bader_charge_e": -1.13}}], "at_the_boundary": [{"form": "in place of Ta, 0.8 Å from the plane", "such_places_per_nm2": 3.86, "r²SCAN": {"site_without_the_guest": {"neighbours": "12 Ta at a mean 2.96 Å", "Voronoi_volume_A3": 18.0}, "guest_off_that_site_A": 0.38, "guest_to_neighbours_A": {"Ta": [2.64, 2.64, 2.66, 2.67, 2.69, 2.7, 2.71, 2.75, 2.86]}, "guest_Voronoi_volume_A3": 15.8, "largest_move_of_the_host_A": 0.67, "guest_Bader_charge_e": -1.43, "segregation_energy_eV": -1.18}}, {"form": "interstitial, 0.6 Å from the plane", "such_places_per_nm2": 3.86, "r²SCAN": {"nearest_site_of_the_clean_cell_A": 1.88, "guest_to_neighbours_A": {"Ta": [2.46, 2.48, 2.58, 2.61, 2.67, 2.68, 2.71, 2.78]}, "guest_Voronoi_volume_A3": 14.6, "largest_move_of_the_host_A": 0.7, "guest_Bader_charge_e": -1.47, "segregation_energy_eV": -1.17}}, {"form": "in place of Ta, 3.3 Å from the plane", "such_places_per_nm2": 3.86, "r²SCAN": {"site_without_the_guest": {"neighbours": "11 Ta at a mean 2.94 Å", "Voronoi_volume_A3": 18.0}, "guest_off_that_site_A": 0.48, "guest_to_neighbours_A": {"Ta": [2.61, 2.62, 2.62, 2.82, 2.83, 2.83, 2.87, 2.97, 2.97, 3.02]}, "guest_Voronoi_volume_A3": 16.7, "largest_move_of_the_host_A": 0.51, "guest_Bader_charge_e": -1.24, "segregation_energy_eV": -0.91}}, {"form": "in place of Ta, 3.6 Å from the plane", "such_places_per_nm2": 3.86, "r²SCAN": {"site_without_the_guest": {"neighbours": "10 Ta at a mean 2.91 Å", "Voronoi_volume_A3": 17.9}, "guest_off_that_site_A": 0.63, "guest_to_neighbours_A": {"Ta": [2.52, 2.57, 2.62, 2.66, 2.71, 2.71, 2.79, 2.89, 2.91, 2.92]}, "guest_Voronoi_volume_A3": 15.1, "largest_move_of_the_host_A": 0.57, "guest_Bader_charge_e": -1.4, "segregation_energy_eV": -0.88}}, {"form": "in place of Ta, on the plane (the tightest site)", "such_places_per_nm2": 3.86, "r²SCAN": {"site_without_the_guest": {"neighbours": "12 Ta at a mean 2.90 Å", "Voronoi_volume_A3": 16.9}, "guest_off_that_site_A": 0.46, "guest_to_neighbours_A": {"Ta": [2.63, 2.68, 2.68, 2.71, 2.72, 2.73, 2.74, 2.78, 2.86, 2.87]}, "guest_Voronoi_volume_A3": 15.7, "largest_move_of_the_host_A": 0.62, "guest_Bader_charge_e": -1.36, "segregation_energy_eV": -0.69}}, {"form": "in place of Ta, 1.0 Å from the plane", "such_places_per_nm2": 3.86, "r²SCAN": {"site_without_the_guest": {"neighbours": "9 Ta at a mean 2.92 Å", "Voronoi_volume_A3": 19.2}, "guest_off_that_site_A": 0.33, "guest_to_neighbours_A": {"Ta": [2.58, 2.66, 2.7, 2.7, 2.8, 2.84, 2.89, 2.96, 3.11, 3.19]}, "guest_Voronoi_volume_A3": 17.6, "largest_move_of_the_host_A": 0.38, "guest_Bader_charge_e": -1.17, "segregation_energy_eV": -0.62}}, {"form": "in place of Ta, 2.7 Å from the plane (the roomiest site)", "such_places_per_nm2": 3.86, "r²SCAN": {"site_without_the_guest": {"neighbours": "13 Ta at a mean 3.12 Å", "Voronoi_volume_A3": 20.4}, "guest_off_that_site_A": 0.48, "guest_to_neighbours_A": {"Ta": [2.73, 2.85, 2.85, 2.88, 2.95, 2.98, 3.0, 3.03, 3.18, 3.23, 3.28, 3.39]}, "guest_Voronoi_volume_A3": 19.4, "largest_move_of_the_host_A": 0.44, "guest_Bader_charge_e": -0.98, "segregation_energy_eV": 0.94}}], "lowest_form": {"segregation_energy_eV": {"r²SCAN": -1.18, "PBEsol": -1.23, "RPBE": -1.17}, "agreement": "The methods agree on the sign. In r²SCAN, PBEsol and RPBE the boundary binds the guest. They span 0.06 eV, or 5% of the largest."}, "cohesion": {"method": "The cell is parted at the weakest cut that was found for the clean boundary (others may be as weak) by 13 Å of vacuum, with a dipole correction, and relaxed. The change in the work of separation is the guest's energy on the faces less that in its lowest form at the boundary (Rice and Wang's measure), so a positive one strengthens it and a negative one embrittles it. This is ideal brittle parting, with no plasticity, and it matters only as far as the guest gathers there. r²SCAN relaxed 3 of the potential's forms on the faces. Some places that would also draw an added Ta atom out of the perfect crystal aren't counted for an added guest.", "lab_check": "This sort passed its lab check, of the sign of a guest's effect on cohesion in metals. Most of those measurements are loose, and the size of the change is unchecked.", "doubts": ["Some of these results are doubtful; see the notes after them."], "with_the_guest_in_its_lowest_form_on_or_just_under_either_face": {"form": "in place of Ta, 0.2 Å beneath the outermost plane of a face", "r²SCAN": {"site_without_the_guest": {"neighbours": "7 Ta at a mean 2.89 Å"}, "guest_to_neighbours_A": {"Ta": [2.59, 2.63, 2.66, 2.66, 2.83, 3.03]}, "largest_move_of_the_host_A": 0.08, "guest_Bader_charge_e": -1.12, "change_in_work_function_eV": 0.09, "segregation_energy_eV": -1.91}, "change_in_work_of_separation_eV_per_guest": {"r²SCAN": -0.72, "PBEsol": -0.55, "RPBE": -0.63}, "at_this_coverage": {"r²SCAN": {"J_m2": -0.11, "percent_of_the_clean_work": -2.6}}, "agreement": "The methods agree on the sign. In r²SCAN, PBEsol and RPBE it lowers the work of separation of the boundary. They span 0.17 eV, or 24% of the largest."}, "with_the_guest_left_where_that_cut_finds_it": {"form": "in place of Ta, 0.2 Å beneath the outermost plane of a face", "r²SCAN": {"site_without_the_guest": {"neighbours": "7 Ta at a mean 2.91 Å"}, "guest_to_neighbours_A": {"Ta": [2.61, 2.62, 2.63, 2.67, 2.81, 3.1]}, "largest_move_of_the_host_A": 0.06, "guest_Bader_charge_e": -1.14, "change_in_work_function_eV": 0.08, "segregation_energy_eV": -1.83}, "change_in_work_of_separation_eV_per_guest": {"r²SCAN": -0.64, "PBEsol": -0.46, "RPBE": -0.56}, "at_this_coverage": {"r²SCAN": {"J_m2": -0.1, "percent_of_the_clean_work": -2.3}}, "agreement": "The methods agree on the sign. In r²SCAN, PBEsol and RPBE it lowers the work of this parting, which isn't the easiest. They span 0.18 eV, or 28% of the largest."}, "notes_on_the_results": {"doubts": ["In r²SCAN, on the faces, the cell without the guest is magnetic, which may be an artefact."]}}, "structure": {"about": "The lowest form at the boundary, relaxed in r²SCAN, in Å, from the guest outwards. The boundary is normal to z.", "cell": [[9.914, 0.0, 0.0], [-3.305, 10.451, 0.0], [0.0, 0.0, 27.086]], "atoms": "Si 0.00 0.00 0.00; Ta 2.20 -1.44 -0.22; Ta -2.57 0.12 0.62; Ta 0.38 -0.81 -2.50; Ta 1.88 1.11 1.54; Ta -0.07 -1.09 2.46; Ta -1.40 1.82 -1.43; Ta -0.69 2.27 1.31; Ta 2.04 1.24 -1.36; Ta -1.56 -2.38 0.24; Ta 0.99 -3.38 1.19; Ta -2.75 -0.91 -2.34; Ta 0.94 3.79 -0.40; Ta 0.50 -3.78 -1.58; Ta -0.19 1.73 3.86; Ta 0.55 2.30 -3.56; Ta 3.17 -1.51 2.53; Ta -3.52 2.67 0.62; Ta -3.45 -1.59 2.56; Ta 3.82 -0.89 -2.43; Ta -1.13 0.20 -4.57; Ta -1.20 -2.96 -3.51; Ta 1.55 3.74 2.61; Ta -4.48 1.10 -1.44; Ta 4.62 0.58 1.38; Ta -1.68 4.58 -0.17; Ta 3.67 3.25 -0.15; Ta 1.55 -0.39 4.70; Ta -1.81 -0.43 4.64; Ta -3.32 1.62 3.44; Ta 2.16 0.19 -4.56; Ta 2.20 -2.88 -3.55; Ta -1.51 -3.66 3.19; Ta -2.82 2.24 -3.69; Ta 3.23 1.65 3.81; Ta -1.06 -5.13 0.53; Ta -2.90 -4.15 -1.44; Ta 1.48 -3.44 3.83; Ta -1.08 4.47 -2.75; Ta 2.24 4.33 -2.62; Ta 3.71 -3.93 -1.26; Ta -2.28 4.39 2.61; Ta 3.87 2.23 -3.50; Ta 5.36 -1.90 -0.15; Ta 3.42 -4.47 1.64; Ta 0.53 -1.90 -5.63; Ta -0.20 -2.43 5.74; Ta -4.17 4.13 -2.17; Ta -4.44 0.12 -4.52; Ta -2.77 -1.94 -5.57; Ta 1.50 2.78 5.83; Ta -1.86 2.78 5.78; Ta -1.06 3.33 -5.69; Ta 4.86 -0.43 4.66; Ta -0.17 4.83 4.71; Ta 0.49 -5.00 -4.60; Ta 0.58 1.21 -6.70; Ta -0.16 0.66 6.80; Ta 2.22 3.29 -5.64; Ta -5.28 3.69 2.63; Ta 3.18 -2.45 5.80; Ta 3.84 -1.91 -5.61; Ta -3.41 -2.50 5.67; Ta 4.87 -3.55 3.74; Ta 5.47 -2.95 -3.45; Ta -2.77 1.16 -6.67; Ta -2.72 -5.08 -4.53; Ta 3.18 4.85 4.70; Ta 3.15 0.64 6.82; Ta -3.45 0.62 6.75; Ta -3.56 4.84 4.87; Ta 6.23 -4.50 1.30; Ta 3.86 1.19 -6.68; Ta -1.04 -0.93 -7.69; Ta 3.89 -4.99 -4.67; Ta -4.42 3.28 -5.63; Ta -1.13 -4.06 -6.67; Ta 2.22 -4.00 -6.71; Ta 1.49 -1.43 7.87; Ta 2.21 -0.85 -7.79; Ta -5.10 2.69 5.74; Ta -1.85 -1.47 7.83; Ta 1.51 -4.54 6.84; Ta -1.83 -4.58 6.83; Ta -0.17 3.79 7.88; Ta -4.42 -0.94 -7.68; Ta 0.57 4.37 -7.82; Ta -1.00 2.25 -8.66; Ta 0.65 -2.97 -8.66; Ta -1.78 1.65 8.86; Ta -2.68 4.30 -7.71; Ta 1.45 1.73 8.98; Ta 3.12 3.79 7.90; Ta 4.80 -1.43 7.86; Ta 2.21 2.22 -8.84; Ta -3.51 3.76 7.85; Ta 4.79 -4.58 6.81; Ta 5.53 -4.01 -6.70; Ta -0.13 -3.56 8.88; Ta -2.73 -2.99 -8.80; Ta -0.12 -0.38 9.84; Ta -2.68 0.03 -9.63; Ta -4.38 2.23 -8.82; Ta 3.85 -3.00 -8.84; Ta 3.12 -3.49 8.98; Ta -3.51 -3.56 8.87; Ta 0.34 0.25 -10.20; Ta -5.16 1.65 8.88; Ta 3.08 -0.40 10.02; Ta 3.85 0.16 -9.77; Ta -3.49 -0.40 9.98; Ta -6.06 4.29 -7.70; Ta -1.03 -5.19 -9.64; Ta -1.77 4.85 9.84; Ta 1.43 4.82 10.02; Ta -1.81 -2.59 10.82; Ta -0.65 -2.67 -10.96; Ta 2.35 -1.88 -10.90; Ta 0.70 3.33 -10.90; Ta -2.30 2.56 -10.96; Ta 2.00 -4.97 -10.20; Ta -3.46 2.63 10.82; Ta 1.20 -2.37 11.38; Ta 3.06 2.76 10.95; Ta -0.45 2.85 11.38; Ta 3.89 3.27 -11.00; Ta 4.72 -2.46 10.94; Ta 1.54 0.72 12.08; Ta -1.48 -0.06 12.14; Ta -5.15 4.83 10.00; Ta 5.51 -5.06 -9.77; Ta -2.11 -0.43 -12.19; Ta 5.54 -1.95 -11.00; Ta 2.46 1.14 -12.20; Ta -4.63 0.89 -11.92; Ta 0.59 -0.96 -12.95; Ta -2.98 -4.33 -11.92; Ta -0.24 1.66 -12.96; Ta 4.72 0.66 12.18; Ta 3.20 -4.50 12.08; Ta 4.12 -4.08 -12.20; Ta 1.41 -3.57 -12.96; Ta -3.13 5.17 12.14; Ta -3.76 4.80 -12.19; Ta -1.06 4.27 -12.95; Ta -3.80 -1.72 13.10; Ta -1.29 -3.04 13.37; Ta 3.29 -1.47 13.38; Ta -2.94 2.18 13.37; Ta 1.64 3.76 13.38; Ta 6.37 -4.57 12.18; Ta -5.46 3.51 13.10"}, "run_times": ["relaxations with the learned potential PET-MAD, which propose the guest's sites, 3 runs (128 to 152 atoms): 92 to 477 s each on 16 vCPUs (AMD EPYC, Intel Xeon).", "r²SCAN relaxation, 8 runs (128 to 153 atoms): 135 to 4,091 s each on 8 vCPUs (AMD EPYC, AMD EPYC 9755, Intel Xeon).", "r²SCAN single point, with a search for lower electronic states, in the DFT code, 11 runs (128 to 153 atoms): 41 to 211 s each on one H100.", "r²SCAN single point, with a search for lower electronic states, in the DFT code, 2 runs (128 to 152 atoms): 625 to 2,517 s each on 16 vCPUs (Intel Xeon, Intel Xeon 6975P-C).", "PBEsol stresses of the perfect crystal, for its lattice, in the DFT code (1 atoms): 38 s on 16 vCPUs (Intel Xeon).", "PBEsol single point, with a search for lower electronic states, in the DFT code, 2 runs (128 atoms): 194 to 310 s each on 16 vCPUs (AMD EPYC, AMD EPYC 9755).", "RPBE stresses of the perfect crystal, for its lattice, in the DFT code (1 atoms): 9 s on 16 vCPUs (Intel Xeon).", "RPBE single point, with a search for lower electronic states, in the DFT code, 2 runs (128 atoms): 235 to 466 s each on 16 vCPUs (Intel Xeon, Intel Xeon 6975P-C).", "r²SCAN relaxation, in which at least one calculation stopped for want of memory, 11 runs: 705 to 3,453 s each on 8 vCPUs (AMD EPYC, AMD EPYC 9755, Intel Xeon).", "r²SCAN relaxation (152 atoms): 732 s on 16 vCPUs (Intel Xeon 6975P-C).", "r²SCAN relaxation, 15 runs (152 to 153 atoms): 19 to 104 s each on one H100.", "PBEsol single point, with a search for lower electronic states, in the DFT code, 5 runs (152 atoms): 31 to 46 s each on one H100.", "RPBE single point, with a search for lower electronic states, in the DFT code, 5 runs (152 atoms): 33 to 51 s each on one H100."]}